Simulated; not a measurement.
{"property": "local vibrational modes of a defect", "host": "polar orthorhombic HfO₂", "formula": "HfO2", "defect": "N on a site of O paired with Ta on a site of Hf", "symbol": "N_O–Ta_Hf", "charge": "+2", "space_group_of_the_host": "Pca2_1", "series": ["Local modes of N on a site of O paired with another defect, in polar orthorhombic HfO₂", "Local modes of N_O–Ta_Hf in polar orthorhombic HfO₂, by charge", "Local modes of N_O–Ta_Hf(+2) across hosts"], "method": "Every value is calculated by DFT, and not measured, in the plane-wave PAW program VASP 6.6.1, and is in the meta-GGA r²SCAN unless it's under another method's name. The cell has 96 sites, on the lattice of r²SCAN in our DFT code, with one mean-value k-point, a cutoff of 500 eV and the PAW files Hf_sv_GW, N_GW_new, O_GW_new and Ta_sv_GW. Its charge has a uniform background, and its forces no correction for that. Each run began with a rough one in PBEsol, from neutral atoms, whose mismatch in charge can set off a BRMIX warning there. The form and spin that it starts from were the lowest at this charge in HSE06, in a search of many sites, shapes and spins in our DFT code, on an earlier build, in which this charge is stable for some Fermi levels. That leaves out states whose carrier spreads into the host's bands. Such a search misses a lower form in about 4% of cases. r²SCAN relaxed that start, and moved the light atom (N#1) by ±0.02 Å along three axes. The other force constants began as the perfect supercell's in r²SCAN, with guessed springs for new bonds. Those that a local mode needs were then calculated, by further moves along it, until at least 95% of it lay along calculated moves. That analysis is by our own code. To compare methods, the screened hybrid HSE06 and the GGAs PBEsol and RPBE were each set to relax the defect in that cell, and to move it there along the highest of those modes, up to three (only the highest of a degenerate set), allowing for a small change in their shape. All keep that one lattice. Each method's own would change its values. There is no dispersion term, spin–orbit coupling, temperature or zero-point expansion of the lattice.", "lab_check": "For modes of heavier atoms, r²SCAN passed a check against 45 measured lines in semiconductors, with none in an oxide. It found no mode for one. Its harmonic values of the rest were 2.0% off on average and 9% at worst, and its changes between defects in one host were 8% off, with the right sign in 269 of the 270 that were over 3%. HSE06 was about 2% off, and PBEsol and RPBE 3 to 4% too low. Over both H and heavier atoms, 45 isotope shifts were 4.6% off. Most of the measured lines were read in abstracts, reviews and tables, and no mode in a gap of the host's bands was among them.", "known_error": "In 95 defects in oxides, nitrides and other crystals with wide gaps, a cell of about twice this size changed local modes by 0.5% on average and 2.6% at most, but for one that relaxed otherwise. A 2×2×2 k-mesh changed those of about 120 defects by 0.2% on average and 3% at most. Harder PAW files at 950 eV changed 115 defects' modes by 0.5% on average and 7% at most. Moving every atom changed three defects' by at most 0.2%. A mode near a band's edge can count as local in one cell and not in another, and one can be missed if it's weakly localised, above all in a gap, or if it lies mostly on a displaced neighbour. Under 1,000 cm⁻¹ HSE06's values, which come from its forces, are now and then rough. ", "definitions": "A local mode here lies outside the perfect crystal's phonon bands (over 1% above their top, or in a gap and 2.5% clear of them), and has at least 30% of its kinetic energy on the light atoms and their neighbours. The defect's other atoms may have modes of their own, which are given apart, and only where they were calculated and lie over 2% above the bands. The point group is that of the atoms within about 3 Å of the defect, to 0.05 Å. Modes that it makes degenerate are given as one, at their mean, since the cell's shape and its k-points can split them, and can lower the point group too. Wavenumbers are harmonic unless they're called anharmonic, and are for each element's commonest isotope. Whether a mode shows in infrared absorption or Raman scattering isn't calculated. A light atom's force constants and own wavenumbers are with every other atom held, along its three principal axes, and aren't lines of a spectrum. Its quartiles are those of the wavenumbers among which its kinetic energy along that axis is shared once all atoms move. Inside the host's bands these are rough, since they rest mostly on the perfect crystal's force constants, and are no sharp lines. A small v is a vacancy.", "notes": ["In the search this charge was stable over less than 0.15 eV of Fermi levels in HSE06 and not stable in r²SCAN, so it may not occur in equilibrium."], "structure_in_r²SCAN": {"shape": "One N lies 0.33 Å from a 3-fold site of O, with 1 O at 1.55 Å, 1 Ta at 2.12 Å and 2 Hf at 2.18 to 2.31 Å. One Ta lies on a 7-fold site of Hf, with 6 O at 1.97 to 2.12 Å and 1 N at 2.12 Å. Those two atoms are 2.12 Å apart. Of the host's other atoms, these have drawn apart: Hf–O from 2.14 to 3.13 Å.", "point_group": "C1", "atoms_Å": {"N#1": "0.000 0.000 0.000", "O#2": "-1.498 -0.383 -0.110", "Ta#3": "-1.415 1.364 0.795", "Hf#4": "1.198 -1.673 0.717", "Hf#5": "0.821 1.091 -1.865"}, "largest_force_left_eV/Å": 0.009}, "electrons_in_r²SCAN": {"net_spin_μB": 0, "least_gap_within_one_spin_at_the_k_point_eV": 3.82, "energies_of_other_net_spins_above_it_unrelaxed_eV": {"2 μB": 3.35}}, "top_of_the_host's_phonon_bands_in_r²SCAN": "786 cm⁻¹, from the force constants of a perfect cell of 144 sites. Those lack the long-range field of the longest longitudinal optical waves, which may lie higher, or in a gap. Without that field a gap among the optical bands can also close, and a mode in it then isn't listed.", "local_modes": [{"r²SCAN_wavenumber_cm⁻¹": 814, "degeneracy": 1, "lies": "3% above the host's phonon bands, but so near them that the longest longitudinal optical waves, which the cell lacks, may reach it", "shares_of_its_kinetic_energy": {"N#1": 0.42, "O#2": 0.34}, "moves_for_a_longest_of_1": {"N#1": "0.92 -0.38 0.05", "O#2": "-0.48 -0.57 -0.38"}, "changes_of_bonds_with_those_moves": {"N#1–O#2": 1.44, "N#1–Ta#3": 0.87, "N#1–Hf#4": -0.84, "N#1–Hf#5": -0.11}, "isotopes_in_r²SCAN": [{"change": "¹⁵N in place of ¹⁴N at N#1", "wavenumber_cm⁻¹": 803, "shift_cm⁻¹": -10.5}, {"change": "¹⁸O in place of ¹⁶O at O#2", "wavenumber_cm⁻¹": 800, "shift_cm⁻¹": -14.0}], "by_method_cm⁻¹": {"r²SCAN": 814, "HSE06": 866, "PBEsol": 817, "RPBE": 797}, "methods'_range_as_%_of_their_mean": 8.3}], "light_atoms_in_r²SCAN": [{"atom": "N#1", "neighbours_Å": {"O#2": 1.55, "Ta#3": 2.12, "Hf#4": 2.179, "Hf#5": 2.311}, "principal_axes": [{"axis": "-0.78 0.62 -0.11", "force_constant_eV/Å²": 24.4, "own_wavenumber_cm⁻¹": 689, "quartiles_cm⁻¹": [620, 710, 810]}, {"axis": "0.59 0.67 -0.45", "force_constant_eV/Å²": 14.5, "own_wavenumber_cm⁻¹": 531, "quartiles_cm⁻¹": [330, 560, 640]}, {"axis": "0.21 0.42 0.88", "force_constant_eV/Å²": 10.5, "own_wavenumber_cm⁻¹": 452, "quartiles_cm⁻¹": [350, 460, 500]}]}], "bonds_by_method_Å": {"N#1–O#2": {"r²SCAN": 1.55, "HSE06": 1.507, "PBEsol": 1.523, "RPBE": 1.561}}, "host_crystal": {"primitive_cell_Å": ["0.0000 5.0301 0.0000", "0.0000 0.0000 5.0588", "5.2461 0.0000 0.0000"], "supercell_matrices": {"96 sites": [[0, 0, 2], [1, 2, 0], [-2, 0, 1]]}}, "run_times": ["r²SCAN relaxation, force constants and local modes, in VASP, in the small cell (96 atoms): 2,974 s on 16 vCPUs (Intel Xeon).", "HSE06 relaxation and displacements, in VASP, in the small cell (96 atoms): 6,061 s on 32 vCPUs (AMD EPYC).", "PBEsol relaxation and displacements, in VASP, in the small cell (96 atoms): 795 s on 16 vCPUs (AMD EPYC).", "RPBE relaxation and displacements, in VASP, in the small cell (96 atoms): 969 s on 16 vCPUs (Intel Xeon).", "r²SCAN single point at another spin, in VASP, in the small cell (96 atoms): 306 s on 32 vCPUs (AMD EPYC)."]}